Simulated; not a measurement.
{"formula": "Tl3GdS3", "space_group": "P2_1/m", "property": "effective masses", "method": {"name": "r²SCAN+rVV10 without spin–orbit coupling or phonons, as the bare bands' conductivity masses, averaged over each edge's carriers at 300 K", "program": "The DFT code and BoltzTraP2 26.3.1", "known_error": "We have no test on magnets, whose masses depend strongly on the functional."}, "notes": ["A carrier's mass is the harmonic mean over directions.", "The distance to the next band is the least at one k-point, among the states within 0.1 eV of the edge.", "Spin–orbit coupling on its heavy atoms can change the masses markedly.", "The moments are held in their order, which a real crystal may have lost at 300 K. Another order, even of nearly the same energy, can halve or double a heavy mass.", "The remaining notes are on the crystal's structure and ground state.", "The gap in r²SCAN+rVV10 is typically 20 to 30% too narrow, by our tests.", "With spin–orbit coupling a gap in r²SCAN+rVV10 is usually too narrow, so it needn't be nearer the real one than the gap without.", "r²SCAN+rVV10 can choose the wrong magnetic order, or give one to a crystal that really has none."], "caution": "The crystal's structure or ground state is in some doubt; see the notes after the results.", "structure": {"cell": {"a": 8.569, "b": 4.047, "c": 11.698, "beta": 96.43}, "sites": [["Tl", "2e", 0.1062, 0.25, 0.3525], ["Tl", "2e", 0.1755, 0.25, 0.856], ["Tl", "2e", 0.6637, 0.25, 0.8829], ["Gd", "2e", 0.6121, 0.25, 0.3831], ["S", "2e", 0.1678, 0.25, 0.6035], ["S", "2e", 0.5815, 0.25, 0.1473], ["S", "2e", 0.6101, 0.25, 0.6191]], "relaxed_in": "r²SCAN+rVV10", "starting_structure": "a guess, made by putting other elements into another crystal's structure, and relaxing or resizing it with learned potentials"}, "values": {"electron_mass_mₑ": 0.32, "electron_masses_by_direction_mₑ": {"along b": 0.24, "at 14° from the normal to the ab plane": 0.29, "at 14° from a": 0.59}, "electron_density_of_states_mass_mₑ": 0.54, "effective_density_of_conduction_states_at_300_K_per_cm3": 1e+19, "distance_to_the_next_conduction_band_of_its_spin_eV": 0.0, "hole_mass_mₑ": 0.5, "hole_masses_by_direction_mₑ": {"along a": 0.28, "along b": 0.41, "normal to the ab plane": 46}, "hole_density_of_states_mass_mₑ": 0.93, "effective_density_of_valence_states_at_300_K_per_cm3": 2.3e+19, "distance_to_the_next_valence_band_of_its_spin_eV": 0.16}, "ground_state": {"method": "r²SCAN+rVV10", "program": "dft", "energy_above_hull_meV_per_atom": 0, "magnetic_order": "antiferromagnetic"}, "notes_on_the_results": {"notes": ["The magnetic cell is twice as large as the crystal's primitive cell. That folds the bands, so the next band can be the same one, brought from another wavevector.", "The remaining notes are on the crystal's structure and ground state.", "The ground state's band edges weren't searched for again with spin–orbit coupling, so its gap with that may be too wide."]}, "run_times": {"this_property": ["r²SCAN+rVV10 single point with band energies, 7 runs (28 atoms, 60 k-points, spin-polarised): from 46 s (bands at 1 k-point) to 8.0 min (bands at 248 k-points) on 16 vCPUs, summing to 31 min.", "BoltzTraP2, band interpolation and Boltzmann transport (28 atoms, 10 bands, 694 irreducible k-points): 28 s on 4 vCPUs (AMD EPYC).", "Together these used 8.2 vCPU-hours."]}}